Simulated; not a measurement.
{"reaction": "Ta(N(CH3)2)5 + Si2H6 → TaH(N(CH3)2)4 + CH3N(CH3)SiH2SiH3", "what": "Exchange of ligands in the gas: N(CH3)2 on Ta changes places with H on the Si of Si2H6.", "about": "One reaction of two uncharged molecules in the gas. The first is a precursor for atomic layer or chemical vapour deposition, a fragment of one or the product of its earlier exchanges, and the other a co-reactant, etchant, by-product or radical that it may meet. Such reactions run where doses overlap, and are only analogues of those on a surface. The reaction was listed by rule, so the same pair may react faster in another way, and its molecules may never have been made. Each is taken as a monomer, though some, such as BH3 and many of Al's, dimerise. Formulas show which atoms are joined, and no multiple bonds.", "method": {"program": "PySCF 2.15.1, in Gaussian basis sets with density fitting. Elements beyond Kr have scalar-relativistic core potentials, and lighter ones no relativity.", "search": "The learned potential OrbMol-v2 searched each molecule's shapes, conformers and spins. It sought the path from random guesses with the bonds half made, and by drawing the free molecules together, and followed each saddle down on both sides. Isomers of one complex are taken to interconvert freely.", "structures": "The lowest few forms of each molecule and the lowest path's saddles were relaxed in ωB97X-D3(BJ), in def2-TZVP with def2-SVP on C and H. So were that path's intermediates, and the reactants' complex and the deepest one where the potential binds them by over 34 kJ/mol, in one whole spin. That functional also gave the harmonic vibrations (by finite differences), the dipoles, the Mayer bond orders and the Hirshfeld charges, whose free atoms are spherical, spin-restricted Hartree–Fock ones.", "energies": "Single points on those structures in def2-TZVPD, with no counterpoise correction. ωB97M-V is the main method, and each molecule has the spin that is lowest in it. Open shells are unrestricted, and so is a singlet saddle, pair's complex or molecule with a partly filled d shell, where ωB97X-D3(BJ) finds that lower. Those states were tested for stability only in that functional, from which the others start. The d⁰ molecules of Cr, Ru and Os were tested too, unless a doubt says otherwise, but are taken as open shells only where all four functionals prefer that by 8 kJ/mol or more, since exact exchange favours it. Other singlet molecules are restricted and untested. r²SCAN has no exact exchange, and usually puts barriers too low. Spin–orbit coupling is left out, but for the levels of free O, OH and halogen atoms, which are from separate first-order PBE0 runs in our DFT code.", "thermal_terms": "Ideal gases at 1 bar, of rigid rotors with unscaled harmonic vibrations, each in one conformer. The entropy of modes under about 100 cm⁻¹ is damped by Grimme's formula. All the methods share these terms.", "rates": "Transition-state theory from the free reactants over each saddle, with Eckart's tunnelling. That is in series with their meeting, as hard spheres 5 Å across, and with the products' parting, by detailed balance with such a meeting (or for a single product, with its falling apart at kT/h). They're forward rates, in the limit of high pressure, with any complex in a steady state. An error of 10 kJ/mol changes one eightfold at 300 °C. The shared entropies' error can be tenfold too, and isn't in the spread."}, "known_errors": ["Against measurements on small molecules, ωB97M-V missed three of our five marks. Its reaction enthalpies are off by 7 kJ/mol on average (8%) in 27 cases with no transition metal, which passed, and by 20 (24%) in 14 with one, which missed. Its 16 rates of abstraction are off threefold on average, which passed. Its 12 other rates are off twentyfold, and their changes between like cases by 106%, which missed. The worst are its only two of transition metals: Ti(NMe2)4 with NH3 is ten million times too slow, for no known reason, and Fe(CO)4 with H2, which changes spin, 20,000 times too fast. Its 20 activation energies are off by 7 kJ/mol (42%), which missed. In that order CCSD(T), which lacks that Ti case, is off by 6%, 16%, elevenfold, eightfold and 21%. Four more cases have no calculated rate. Nearly all the rates are of silanes and germanes, and none is of Mo, W, Ru, Rh or Ir, nor of an exchange between centres, a silylation, an addition to an oxo or a transfer of O.", "In 47 random cases with a rate, most of them small, a separate search from other random starts gave one over ten times higher in 1 (2%), by 300,000 times, and over ten times lower in 2.", "DFT refines only the potential's lowest saddle for a stage, unless that fails. "], "molecules": {"Ta(N(CH3)2)5": {"spin": "singlet", "reacting_bonds": ["Ta–N 2.02 Å, order 1.10"], "charges_e": ["Ta +0.73"], "dipole_D": 0.64, "symmetry_number": 2}, "Si2H6": {"spin": "singlet", "reacting_bonds": ["Si–H 1.49 Å, order 0.95"], "charges_e": ["Si +0.20"], "dipole_D": 0.0, "symmetry_number": 6}, "TaH(N(CH3)2)4": {"spin": "singlet", "reacting_bonds": ["Ta–H 1.78 Å, order 0.99"], "charges_e": ["Ta +0.65"], "dipole_D": 1.89, "symmetry_number": 1}, "CH3N(CH3)SiH2SiH3": {"spin": "singlet", "reacting_bonds": ["Si–N 1.72 Å, order 1.12"], "charges_e": ["Si +0.26"], "dipole_D": 1.26, "symmetry_number": 1}}, "reaction_enthalpy_at_298_K_kJ_mol": {"ωB97M-V": 24.3, "PW6B95-D3(BJ)": 30.6, "PBE0-D3(BJ)": 22.5, "r²SCAN-D4": 29.2, "range": "8.1 kJ/mol, 30% of their mean size", "signs": "agree"}, "of_which_zero_point_kJ_mol": -0.1, "reaction_entropy_at_298_K_J_mol_K": 50.9, "ωB97M-V_reaction_free_energy_at_1_bar_kJ_mol": {"100 °C": 5.9, "200 °C": 2.0, "300 °C": -1.8, "400 °C": -5.5}, "paths": [{"whole_spin": "singlet", "tries": 248, "path": "The lowest found. A lower one may exist.", "stages": [{"saddle_between": "the reactants' complex and the products' complex, by descents on the potential, whose saddle is like this one", "imaginary_mode_cm-1": "91i", "enthalpy_over_the_free_reactants_at_298_K_kJ_mol": {"ωB97M-V": 34.4, "PW6B95-D3(BJ)": 31.9, "PBE0-D3(BJ)": 28.8, "r²SCAN-D4": 39.8, "range": "11.0 kJ/mol, 33% of their mean size", "signs": "agree"}, "of_which_zero_point_kJ_mol": 13.8, "entropy_at_298_K_J_mol_K": -190.9, "parting": ["Ta–N 2.31 Å, order 0.39", "Si–H 1.60 Å, order 0.51"], "forming": ["Ta–H 1.96 Å, order 0.37", "Si–N 1.96 Å, order 0.61"], "other_bonds_between_the_two": ["Ta–Si 3.03 Å, order 0.18"], "charge_on_the_first_reactants_atoms_e": 0.2, "structure_Å": "Ta 0.00 0.00 0.00; C 0.53 -2.88 1.20; H 0.91 -3.75 0.63; H -0.56 -2.92 1.18; H 0.86 -3.01 2.25; N 1.01 -1.63 0.64; C 2.46 -1.65 0.51; H 2.95 -1.84 1.48; H 2.79 -2.45 -0.18; H 2.84 -0.70 0.12; C 1.29 0.29 3.00; H 1.14 0.57 4.05; H 1.35 -0.81 2.95; H 2.26 0.70 2.68; N 0.18 0.78 2.17; C -0.01 2.21 2.45; H -0.28 2.37 3.51; H -0.82 2.61 1.83; H 0.91 2.79 2.25; C -1.39 -0.51 -2.73; H -1.77 0.49 -2.50; H -0.89 -0.47 -3.71; H -2.25 -1.20 -2.83; N -0.46 -0.98 -1.71; C 0.10 -2.25 -2.16; H 0.64 -2.12 -3.12; H -0.70 -2.99 -2.33; H 0.80 -2.65 -1.42; C -1.70 2.48 -0.57; H -2.13 2.64 -1.58; H -0.68 2.89 -0.57; H -2.31 3.08 0.14; N -1.70 1.07 -0.21; C -3.06 0.57 -0.17; H -3.07 -0.51 0.03; H -3.57 0.74 -1.14; H -3.66 1.07 0.62; C 1.42 1.63 -2.11; H 1.29 2.72 -2.25; H 0.64 1.12 -2.68; H 2.40 1.35 -2.55; N 1.36 1.28 -0.70; C 2.38 2.01 0.04; H 2.21 3.10 0.00; H 3.38 1.82 -0.40; H 2.41 1.70 1.09; Si -3.05 -1.94 2.92; H -3.97 -1.72 4.08; H -2.38 -3.26 3.17; H -3.92 -2.17 1.72; Si -1.45 -0.19 2.66; H -1.22 -0.90 1.24; H -0.89 -0.38 4.05; H -2.35 0.99 2.59"}], "lowest_complexes_found": [{"what": "the products' complex", "enthalpy_over_the_free_reactants_at_298_K_kJ_mol": {"ωB97M-V": -12.5, "PW6B95-D3(BJ)": -12.0, "PBE0-D3(BJ)": -1.7, "r²SCAN-D4": 9.8, "range": "22.3 kJ/mol, 248% of their mean size", "signs": "differ"}, "entropy_at_298_K_J_mol_K": -205.4, "parting": ["Ta–N 2.52 Å, order 0.25", "Si–H 2.63 Å, order 0.00"], "forming": ["Ta–H 1.81 Å, order 0.84", "Si–N 1.79 Å, order 0.91"], "charge_on_the_first_reactants_atoms_e": 0.09}]}], "rates": {"°C": [100, 200, 300, 400], "log10_rate_constant_cm3_per_molecule_and_s": {"ωB97M-V": [-21.3, -20.1, -19.3, -18.8], "PW6B95-D3(BJ)": [-20.9, -19.8, -19.1, -18.6], "PBE0-D3(BJ)": [-20.5, -19.5, -18.8, -18.3], "r²SCAN-D4": [-22.0, -20.7, -19.8, -19.2], "range": [1.5, 1.2, 1.0, 0.9]}, "ωB97M-V_log10_chance_per_collision": [-11.7, -10.6, -9.9, -9.4], "ωB97M-V_limited_at_300_°C_by": "a saddle", "ωB97M-V_tunnelling_factor_at_the_highest_saddle": [1.0, 1.0, 1.0, 1.0]}, "run_times": ["search over shapes, conformers and spins, with the learned potential OrbMol-v2, 2 runs (38 to 46 atoms): 218 to 223 s each on 16 vCPUs (AMD EPYC, Intel Xeon).", "ωB97X-D3(BJ) relaxations and vibrations, and single points in four functionals, in PySCF (46 atoms): 8,512 s on 32 vCPUs (AMD EPYC).", "search over shapes, conformers and spins, with the learned potential OrbMol-v2, 2 runs (8 to 16 atoms): 16 to 35 s each on 4 vCPUs (AMD EPYC, Intel Xeon).", "ωB97X-D3(BJ) relaxations and vibrations, and single points in four functionals, in PySCF (8 atoms): 60 s on 4 vCPUs (AMD EPYC).", "ωB97X-D3(BJ) relaxations and vibrations, and single points in four functionals, in PySCF (38 atoms): 7,620 s on 16 vCPUs (AMD EPYC).", "ωB97X-D3(BJ) relaxations and vibrations, and single points in four functionals, in PySCF (16 atoms): 372 s on 8 vCPUs (AMD EPYC).", "search for a reaction's path, with the learned potential OrbMol-v2 (54 atoms): 5,587 s on 16 vCPUs (Intel Xeon).", "ωB97X-D3(BJ) saddle search and vibrations, and single points in four functionals, in PySCF (54 atoms): 16,945 s on 32 vCPUs (AMD EPYC).", "ωB97X-D3(BJ) relaxation of a complex, its vibrations, and single points in four functionals, in PySCF (54 atoms): 20,895 s on 32 vCPUs (Intel Xeon).", "search for a reaction's path, with the learned potential OrbMol-v2 (54 atoms): 4,534 s on 32 vCPUs (Intel Xeon)."]}